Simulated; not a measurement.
{"formula": "Mg3Nb2O8", "space_group": "Cmce", "property": "elastic stiffness", "method": {"name": "r²SCAN, from the stresses under strains of about 1% with the atoms relaxed, at 0 K", "program": "dft", "known_error": "In our tests of r²SCAN on semiconductors and insulators without moments, the bulk modulus was typically 6% from the measured one (167 crystals), and the shear modulus 4%, mostly too high (57)."}, "notes": ["The constants are the independent ones, in Voigt's notation, with x along a and y in the plane of a and b.", "The first three moduli are a polycrystal's, as Hill's means of Reuss's and Voigt's bounds, and they give the sound speeds and the Debye temperature. The hydrostatic bulk modulus is a single crystal's, in the limit of zero pressure. The minimum conductivity is Cahill's estimate of what vibrations alone would carry in the same solid fully disordered, at high temperature, and isn't the crystal's.", "An elastically stable crystal can still have unstable vibrations.", "The remaining notes are on the crystal's structure and ground state.", "In a wide-gap oxide of Ti, V, Nb, Ta, Mo or W, the gap in r²SCAN is typically 0 to 15% below the measured edge of absorption, by our tests."], "values": {"bulk_modulus_GPa": 110, "shear_modulus_GPa": 60.5, "young_modulus_GPa": 154, "poisson_ratio": 0.27, "elastically_stable": true, "elastic_constants_GPa": {"C11": 196, "C12": 52.3, "C13": 77.3, "C22": 206, "C23": 76.9, "C33": 179, "C44": 55.6, "C55": 81.9, "C66": 47.5}, "density_g_per_cm3": 4.12, "hydrostatic_bulk_modulus_GPa": 110, "bulk_modulus_bounds_GPa": [110, 110], "shear_modulus_bounds_GPa": [59.1, 62.0], "universal_anisotropy_index": 0.24, "bulk_over_shear_modulus": 1.82, "young_moduli_along_x_y_z_GPa": [160, 171, 132], "linear_compressibilities_along_x_y_z_per_TPa": [3.15, 2.95, 2.96], "longitudinal_sound_speed_km_per_s": 6.81, "transverse_sound_speed_km_per_s": 3.83, "mean_sound_speed_km_per_s": 4.26, "debye_temperature_K": 555, "minimum_lattice_thermal_conductivity_W_per_m_K": 1.5}, "structure": {"cell": {"a": 6.124, "b": 11.861, "c": 8.574}, "sites": [["Mg", "4a", 0, 0, 0], ["Mg", "8e", 0.25, 0.1305, 0.25], ["Nb", "8f", 0, 0.1246, 0.6176], ["O", "8f", 0, 0.0012, 0.2423], ["O", "8f", 0, 0.2434, 0.2322], ["O", "16g", 0.2418, 0.1162, 0.4917]], "relaxed_in": "r²SCAN", "starting_structure": "a guess, made by putting other elements into another crystal's structure, and relaxing or resizing it with learned potentials"}, "ground_state": {"method": "r²SCAN", "program": "dft", "energy_above_hull_meV_per_atom": 46, "magnetic_order": "none"}, "run_times": {"this_property": ["r²SCAN relaxation in a fixed cell for the elastic constants, 7 runs (26 atoms, 72 k-points): from 14 s (3 steps) to 25 s (5 steps) on 16 vCPUs (AMD EPYC), summing to 2.3 min."]}}